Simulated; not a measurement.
{"reaction": "Rh(EtCp)(chd) + CH3OH → Rh(CH3O)(chd) + EtCpH", "what": "Protolysis in the gas: the CH3O of CH3OH takes the place of EtCp on Rh, and that leaves with its H.", "abbreviations": {"EtCpH": "1-ethylcyclopentadiene, C7H10", "EtCp": "ethylcyclopentadienyl, C7H9", "chd": "1,3-cyclohexadiene, C6H8"}, "about": "One reaction of two uncharged molecules in the gas. The first is a precursor for atomic layer or chemical vapour deposition, a fragment of one or the product of its earlier exchanges, and the other a co-reactant, etchant, by-product or radical that it may meet. Such reactions run where doses overlap, and are only analogues of those on a surface. The reaction was listed by rule, so the same pair may react faster in another way, and its molecules may never have been made. Each is taken as a monomer, though some, such as BH3 and many of Al's, dimerise. Formulas show which atoms are joined, and no multiple bonds.", "method": {"program": "PySCF 2.15.1, in Gaussian basis sets with density fitting. Elements beyond Kr have scalar-relativistic core potentials, and lighter ones no relativity.", "search": "The learned potential OrbMol-v2 searched each molecule's shapes, conformers and spins. It sought the path from random guesses with the bonds half made, and by drawing the free molecules together, and followed each saddle down on both sides. Isomers of one complex are taken to interconvert freely.", "structures": "The lowest few forms of each molecule and the lowest path's saddles were relaxed in ωB97X-D3(BJ), in def2-TZVP with def2-SVP on C and H. So were that path's intermediates, and the reactants' complex and the deepest one where the potential binds them by over 34 kJ/mol, in one whole spin. That functional also gave the harmonic vibrations (by finite differences), the dipoles, the Mayer bond orders and the Hirshfeld charges, whose free atoms are spherical, spin-restricted Hartree–Fock ones.", "energies": "Single points on those structures in def2-TZVPD, with no counterpoise correction. ωB97M-V is the main method, and each molecule has the spin that is lowest in it. Open shells are unrestricted, and so is a singlet saddle, pair's complex or molecule with a partly filled d shell, where ωB97X-D3(BJ) finds that lower. Those states were tested for stability only in that functional, from which the others start. The d⁰ molecules of Cr, Ru and Os were tested too, unless a doubt says otherwise, but are taken as open shells only where all four functionals prefer that by 8 kJ/mol or more, since exact exchange favours it. Other singlet molecules are restricted and untested. r²SCAN has no exact exchange, and usually puts barriers too low. Spin–orbit coupling is left out, but for the levels of free O, OH and halogen atoms, which are from separate first-order PBE0 runs in our DFT code.", "thermal_terms": "Ideal gases at 1 bar, of rigid rotors with unscaled harmonic vibrations, each in one conformer. The entropy of modes under about 100 cm⁻¹ is damped by Grimme's formula. All the methods share these terms.", "rates": "Transition-state theory from the free reactants over each saddle, with Eckart's tunnelling. That is in series with their meeting, as hard spheres 5 Å across, and with the products' parting, by detailed balance with such a meeting (or for a single product, with its falling apart at kT/h). They're forward rates, in the limit of high pressure, with any complex in a steady state. An error of 10 kJ/mol changes one eightfold at 300 °C. The shared entropies' error can be tenfold too, and isn't in the spread."}, "known_errors": ["Against measurements on small molecules, ωB97M-V missed three of our five marks. Its reaction enthalpies are off by 7 kJ/mol on average (8%) in 27 cases with no transition metal, which passed, and by 20 (24%) in 14 with one, which missed. Its 16 rates of abstraction are off threefold on average, which passed. Its 12 other rates are off twentyfold, and their changes between like cases by 106%, which missed. The worst are its only two of transition metals: Ti(NMe2)4 with NH3 is ten million times too slow, for no known reason, and Fe(CO)4 with H2, which changes spin, 20,000 times too fast. Its 20 activation energies are off by 7 kJ/mol (42%), which missed. In that order CCSD(T), which lacks that Ti case, is off by 6%, 16%, elevenfold, eightfold and 21%. Four more cases have no calculated rate. Nearly all the rates are of silanes and germanes, and none is of Mo, W, Ru, Rh or Ir, nor of an exchange between centres, a silylation, an addition to an oxo or a transfer of O.", "In 47 random cases with a rate, most of them small, a separate search from other random starts gave one over ten times higher in 1 (2%), by 300,000 times, and over ten times lower in 2.", "DFT refines only the potential's lowest saddle for a stage, unless that fails. "], "molecules": {"Rh(EtCp)(chd)": {"spin": "singlet", "reacting_bonds": ["Rh–C 2.21 Å, order 0.38; summed over that group's 5 donor atoms, 1.84"], "charges_e": ["Rh +0.33"], "dipole_D": 0.2, "symmetry_number": 1}, "CH3OH": {"spin": "singlet", "reacting_bonds": ["H–O 0.96 Å, order 0.98"], "dipole_D": 1.78, "symmetry_number": 1}, "Rh(CH3O)(chd)": {"spin": "singlet", "reacting_bonds": ["Rh–O 1.89 Å, order 0.70"], "charges_e": ["Rh +0.37"], "dipole_D": 2.86, "symmetry_number": 1}, "EtCpH": {"spin": "singlet", "reacting_bonds": ["H–C 1.11 Å, order 0.92"], "dipole_D": 0.76, "symmetry_number": 1}}, "reaction_enthalpy_at_298_K_kJ_mol": {"ωB97M-V": 182.3, "PW6B95-D3(BJ)": 177.5, "PBE0-D3(BJ)": 174.4, "r²SCAN-D4": 157.0, "range": "25.3 kJ/mol, 15% of their mean size", "signs": "agree"}, "of_which_zero_point_kJ_mol": -3.4, "reaction_entropy_at_298_K_J_mol_K": 34.6, "ωB97M-V_reaction_free_energy_at_1_bar_kJ_mol": {"100 °C": 169.7, "200 °C": 166.8, "300 °C": 164.1, "400 °C": 161.4}, "paths": [{"whole_spin": "singlet", "tries": 184, "path": "The lowest found. A lower one may exist.", "stages": [{"saddle_between": "the reactants' complex and the products' complex, by descents on the potential, whose saddle is like this one", "imaginary_mode_cm-1": "650i", "enthalpy_over_the_free_reactants_at_298_K_kJ_mol": {"ωB97M-V": 131.5, "PW6B95-D3(BJ)": 135.5, "PBE0-D3(BJ)": 124.3, "r²SCAN-D4": 101.7, "range": "33.8 kJ/mol, 27% of their mean size", "signs": "agree"}, "of_which_zero_point_kJ_mol": -8.5, "entropy_at_298_K_J_mol_K": -162.8, "parting": ["Rh–C 2.31 Å, order 0.35; summed over that group's 5 donor atoms, 0.76", "H–O 1.42 Å, order 0.24"], "forming": ["Rh–O 2.06 Å, order 0.45", "H–C 1.24 Å, order 0.65"], "charge_on_the_first_reactants_atoms_e": 0.18, "structure_Å": "Rh 0.00 0.00 0.00; C -0.29 -2.76 2.56; H -0.82 -3.65 2.94; H -0.33 -2.75 1.46; H 0.77 -2.84 2.84; C -0.91 -1.48 3.13; H -0.88 -1.52 4.24; H -1.98 -1.42 2.85; C -0.23 -0.22 2.68; C 1.19 0.10 2.91; H 1.70 -0.25 3.81; C 1.36 1.48 2.41; H 2.30 2.04 2.45; C 0.20 1.89 1.82; H 0.03 2.85 1.32; C -0.81 0.84 2.00; H -1.88 0.95 1.81; C 0.03 -0.34 -2.03; H 0.96 -0.31 -2.60; C -0.74 0.84 -1.77; H -0.38 1.82 -2.08; C -1.84 0.68 -0.88; H -2.30 1.60 -0.52; C -2.74 -0.54 -0.93; H -3.55 -0.38 -1.66; H -3.23 -0.64 0.06; C -1.94 -1.81 -1.26; H -2.10 -2.58 -0.49; H -2.26 -2.25 -2.22; C -0.45 -1.50 -1.33; H 0.22 -2.36 -1.29; C 2.90 -0.61 -0.02; H 2.83 -0.71 -1.12; H 3.17 0.44 0.20; H 3.73 -1.26 0.32; O 1.70 -0.99 0.61; H 1.66 -0.53 1.95"}], "lowest_complexes_found": [{"what": "the products' complex", "enthalpy_over_the_free_reactants_at_298_K_kJ_mol": {"ωB97M-V": 94.5, "PW6B95-D3(BJ)": 98.8, "PBE0-D3(BJ)": 91.2, "r²SCAN-D4": 66.4, "range": "32.4 kJ/mol, 37% of their mean size", "signs": "agree"}, "entropy_at_298_K_J_mol_K": -161.3, "parting": ["Rh–C 2.23 Å, order 0.47; summed over that group's 5 donor atoms, 0.98", "H–O 4.48 Å, order 0.00"], "forming": ["Rh–O 1.96 Å, order 0.62", "H–C 1.10 Å, order 0.92"], "charge_on_the_first_reactants_atoms_e": 0.29}]}], "rates": {"°C": [100, 200, 300, 400], "log10_rate_constant_cm3_per_molecule_and_s": {"ωB97M-V": [-33.7, -29.5, -26.8, -25.0], "PW6B95-D3(BJ)": [-34.0, -29.9, -27.2, -25.3], "PBE0-D3(BJ)": [-32.6, -28.7, -26.2, -24.4], "r²SCAN-D4": [-29.9, -26.2, -24.1, -22.6], "range": [4.1, 3.7, 3.1, 2.7]}, "ωB97M-V_log10_chance_per_collision": [-24.3, -20.1, -17.5, -15.7], "ωB97M-V_limited_at_300_°C_by": "a saddle", "ωB97M-V_tunnelling_factor_at_the_highest_saddle": [1.0, 1.0, 1.0, 1.0]}, "run_times": ["search over shapes, conformers and spins, with the learned potential OrbMol-v2 (31 atoms): 333 s on 16 vCPUs (AMD EPYC).", "ωB97X-D3(BJ) relaxations and vibrations, and single points in four functionals, in PySCF (31 atoms): 4,658 s on 16 vCPUs (AMD EPYC).", "search over shapes, conformers and spins, with the learned potential OrbMol-v2, 3 runs (6 to 20 atoms): 12 to 115 s each on 4 vCPUs (AMD EPYC).", "ωB97X-D3(BJ) relaxations and vibrations, and single points in four functionals, in PySCF, 2 runs (6 to 17 atoms): 31 to 633 s each on 4 vCPUs (AMD EPYC).", "ωB97X-D3(BJ) relaxations and vibrations, and single points in four functionals, in PySCF (20 atoms): 1,893 s on 8 vCPUs (AMD EPYC).", "search for a reaction's path, with the learned potential OrbMol-v2, 2 runs (37 atoms): 2,934 to 3,468 s each on 16 vCPUs (AMD EPYC).", "ωB97X-D3(BJ) saddle search and vibrations, and single points in four functionals, in PySCF (37 atoms): 8,129 s on 16 vCPUs (AMD EPYC).", "ωB97X-D3(BJ) relaxation of a complex, its vibrations, and single points in four functionals, in PySCF (37 atoms): 11,726 s on 16 vCPUs (Intel Xeon)."]}